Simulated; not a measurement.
{"series": "The slip by 1/2[1 -1 1] on (1 1 0) in B2 RhAl, by biaxial strain", "what_changes": "the biaxial strain", "about": "These values are gathered from the members' own records, and the series may have further members that aren't given here. A pair of members is compared in the methods that have both. The methods disagree on it if two put it in opposite orders, each by more than any stated margin, and it's otherwise too close to tell if one is within that margin. Signs are counted likewise. A percentage is null where the mean size is within the margin. Agreement between methods doesn't show that they're right.", "quantities": [{"quantity": "the highest energy on the straight path, in mJ/m²", "methods_and_checks": [{"for": ["−2% of biaxial strain", "+2% of biaxial strain"], "about": "r²SCAN relaxed a member in the DFT code, with plane waves and PAW, and any other functional is a single point on that structure, scaled to its own volume but for HSE06 and TASK. The strain lies in the fault's plane, and the crystal is free along the normal. The energy of slip hasn't been checked against measurements. The effect of strain or of carriers hasn't been checked against measurements."}, {"for": ["none"], "about": "r²SCAN relaxed a member in the DFT code, with plane waves and PAW, and any other functional is a single point on that structure, scaled to its own volume but for HSE06 and TASK. The energy of slip hasn't been checked against measurements."}], "members": [{"member": "−2% of biaxial strain", "r2SCAN": 1190.0, "PBEsol": 1149.0, "RPBE": 1016.0, "LDA": 1187.0}, {"member": "none", "r2SCAN": 1314.0, "PBEsol": 1274.0, "RPBE": 1131.0, "LDA": 1322.0}, {"member": "+2% of biaxial strain", "r2SCAN": 1439.0, "PBEsol": 1403.0, "RPBE": 1248.0, "LDA": 1461.0}], "agreement": {"margin": 5.0, "all methods": {"on_each_member's_sign": {"agree": 3, "disagree": 0}, "on_each_pair's_order": {"agree": 3, "disagree": 0}}, "PBEsol against r2SCAN": {"on_each_member's_sign": {"agree": 3, "disagree": 0}, "on_each_pair's_order": {"agree": 3, "disagree": 0}, "mean_difference": -39.0, "mean_absolute_difference_as_percent_of_the_mean_size": 3.0, "mean_absolute_difference_in_changes_between_members_as_percent_of_their_mean_size": 2.0}, "RPBE against r2SCAN": {"on_each_member's_sign": {"agree": 3, "disagree": 0}, "on_each_pair's_order": {"agree": 3, "disagree": 0}, "mean_difference": -183.0, "mean_absolute_difference_as_percent_of_the_mean_size": 13.9, "mean_absolute_difference_in_changes_between_members_as_percent_of_their_mean_size": 6.8}, "LDA against r2SCAN": {"on_each_member's_sign": {"agree": 3, "disagree": 0}, "on_each_pair's_order": {"agree": 3, "disagree": 0}, "mean_difference": 9.0, "mean_absolute_difference_as_percent_of_the_mean_size": 0.8, "mean_absolute_difference_in_changes_between_members_as_percent_of_their_mean_size": 10.0}}}]}